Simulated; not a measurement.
{"formula": "Ni5AlTe2", "space_group": "I4/mmm", "property": "orbital make-up of the electronic states", "method": {"name": "r²SCAN+rVV10, with Löwdin's projections of the states", "program": "our DFT code", "known_error": "In our tests on 61 crystals, our DFT code and VASP agreed within 0.05 eV on a centre and 1 point on a share nine times in ten, but another choice of orbitals often changes a share by 10 to 60% of itself, and typically moves a centre by 0.1 eV, or by 0.3 for an early metal's d and 0.7 for a metal's p."}, "notes": ["Our DFT code projects the states on free atoms' orbitals, made orthogonal by Löwdin's method, and our own script averages over energy, so counts and shares are approximate.", "A shell's centre is the mean energy of the middle 80% of its filled states, over all its element's atoms, and its marks are the means around their 10% and 90% points. Its count includes its share of the bonds, so a formally empty shell has one too.", "Energies are from the Fermi level, and states are counted down to −12 eV, or −17 for Al 3p, Te 5s and Te 5p. A shell may have gaps between its marks, so its centre is a mean and needn't be a level. Weight in a distant band can pull a mark far out, and the centre too.", "Densities of states are of both spins, and are converged to about 5%, except beside narrow peaks and in dips. Those at the Fermi level are averaged over about 0.1 eV, so beside a steep edge they take in its tail.", "The rest of the states lies in shells that aren't named, such as most elements' outer s, or in no orbital, as between the atoms. Most metals' empty p shells aren't projected on, so their neighbours' counts and shares take in part of that weight.", "These states are calculated without spin–orbit coupling, which would split Te 5p."], "caution": "The crystal's structure or ground state is in some doubt; see the notes after the results.", "structure": {"cell": {"a": 3.625, "c": 19.541}, "sites": [["Ni", "2a", 0, 0, 0], ["Ni", "8g", 0, 0.5, 0.0859], ["Al", "2b", 0, 0, 0.5], ["Te", "4e", 0, 0, 0.1725]], "relaxed_in": "r²SCAN+rVV10", "starting_structure": "a guess, made by putting other elements into another crystal's structure, and relaxing or resizing it with learned potentials"}, "values": {"filled_shells": {"Ni 3d": {"electrons_per_atom": 8.9, "centre_eV": -2.08, "lower_mark_eV": -3.9, "upper_mark_eV": -0.8}, "Al 3p": {"electrons_per_atom": 2.5, "centre_eV": -4.2, "lower_mark_eV": -6.9, "upper_mark_eV": -1.8}, "Te 5s": {"electrons_per_atom": 1.9, "centre_eV": -11.93, "lower_mark_eV": -13.0, "upper_mark_eV": -6.6}, "Te 5p": {"electrons_per_atom": 4.2, "centre_eV": -3.78, "lower_mark_eV": -5.9, "upper_mark_eV": -1.0}}, "states_at_the_fermi_level_per_eV_per_atom": 0.36, "mean_states_per_eV_per_atom_in_ranges_from_the_fermi_level": {"−1.5 to 0 eV": 1.45, "−0.3 to 0 eV": 0.45, "0 to 0.3 eV": 0.41, "0 to 1.5 eV": 0.49}, "shares_at_the_fermi_level_percent": {"Ni 3d": 66, "Te 5p": 25, "Al 3p": 3, "the rest": 5}, "states_at_the_fermi_level_per_eV_per_atom_of_its_element": {"Ni 3d": 0.38, "Al 3p": 0.098, "Te 5s": 0.004, "Te 5p": 0.37}}, "ground_state": {"method": "r²SCAN+rVV10", "program": "our DFT code", "energy_above_hull_meV_per_atom": 0, "magnetic_order": "antiferromagnetic", "kind_of_order_is_decided_in_this_method": false}, "notes_on_the_results": {"notes": ["Within 1.5 eV of the Fermi level the density of states, per eV and atom and averaged over about 0.1 eV, is highest (2.59) at the lower end of that range. Within 1.5 eV of the Fermi level it is lowest (0.36) at the Fermi level.", "The remaining notes are on the crystal's structure and ground state.", "The magnetic order is undecided, since the lowest states are too close to rank with confidence. Only some starts reach its moments, and DFT often gives such a metal moments that the real one lacks, so this one's may not be real."]}, "run_times": {"this_property": ["Our DFT code, r²SCAN+rVV10 single point with density of states (8 atoms, 10×10×10 k-mesh, 18×18×18 k-mesh for the density of states, spin-polarised): 2.3 min on 16 vCPUs (AMD EPYC)."]}}